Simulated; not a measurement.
{"series": "Adsorption of the β-diketones on hydroxylated anatase TiO₂(001), with 4.7 terminal OH per nm²", "what_changes": "the end groups", "about": "These values are gathered from the members' own records, and the series may have further members that aren't given here. A pair of members is compared in the methods that have both. The methods disagree on it if two put it in opposite orders, each by more than any stated margin, and it's otherwise too close to tell if one is within that margin. Signs are counted likewise. A percentage is null where the mean size is within the margin. Agreement between methods doesn't show that they're right.", "quantities": [{"quantity": "adsorption energy, in eV", "methods_and_checks": ["Plane-wave PAW DFT, with one adsorbate in a periodic slab's cell. A learned potential proposed the poses, r²SCAN+rVV10 relaxed the best, and the other functionals took its lowest structure, which they relaxed again on metals and left as it was elsewhere, so another form may be lower in them. Each value is for the lowest structure found in which the adsorbate stays whole, counted from the clean slab and the free adsorbate, and is negative for binding. A member that reacted in every start, or in effect in its lowest structure, is missing. Reactions weren't searched for and no barrier was calculated, so a member with no remark on a lower product may be only metastable too. Members can also differ in their cell, as each one's coverage shows, and unlike surfaces in their slab's thickness and in how fully they're ended."], "members": [{"member": "Hacac", "note": "0.8 per nm²; O bonded to the surface's Ti at 2.22 Å, hydrogen-bonded; its class is unchecked against measurements", "r²SCAN+rVV10": -1.05, "rev-vdW-DF2": -0.8, "RPBE-D3": -0.76, "HSE06-D3": -1.03, "ωB97M-V": -1.08}, {"member": "Htfac", "note": "0.8 per nm²; O bonded to the surface's Ti at 2.32 Å, hydrogen-bonded; its class is unchecked against measurements. ", "r²SCAN+rVV10": -0.91, "HSE06-D3": -0.87, "ωB97M-V": -0.94}, {"member": "Hhfac", "note": "0.8 per nm²; hydrogen-bonded; its class is unchecked against measurements", "r²SCAN+rVV10": -0.91, "rev-vdW-DF2": -0.69, "RPBE-D3": -0.69, "HSE06-D3": -0.85, "ωB97M-V": -0.92}, {"member": "Hthd", "note": "0.4 per nm²; hydrogen-bonded; its class is unchecked against measurements", "r²SCAN+rVV10": -1.12, "rev-vdW-DF2": -0.94, "RPBE-D3": -1.04, "HSE06-D3": -1.19, "ωB97M-V": -1.11}]}]}